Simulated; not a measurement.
{"material": "Pm-3m MgAg(100) on P-42m AgIn₅Se₈(001)", "family": "metals on semiconductors and insulators", "design": {"substrate": "AgIn5Se8", "film": "MgAg", "fit": 1}, "method": "One abrupt interface between two stoichiometric slabs in vacuum, at 0 K, with the film strained to the substrate. Indices are on the axes of each space group's standard setting. Each crystal was relaxed beforehand in r²SCAN+rVV10 in VASP. The learned potential PET-MAD ranked its faces and endings, and with D3 chose the arrangement, and but for magnetic metals and some other magnets set the film's thinning and inner displacements and each slab's far face, which DFT holds as they are. r²SCAN+rVV10 in our DFT code (PAW, 480 eV, dipole correction) relaxed up to 6 Å on each side of the interface, and the same atoms of each slab alone, for up to three pairs of endings. The values are those of the pair with the highest work of separation less the cost of its two cuts, which is the potential's less what the bare slabs gain in DFT. Band edges are those of the unstrained bulk crystals in HSE06, plus any spin–orbit shift from r²SCAN in VASP, lined up by the atoms' potentials in each slab's middle, and followed to the interface along any field there.", "check_against_measurements": {"summary": "The barriers were compared with published measurements on 249 pairs, whatever face was measured and with a pair's two barriers related by its measured gap, and were 0.45 eV off for electrons and 0.53 for holes (root mean square), with the largest misses on wide gaps. Their differences between two substrates under one metal beat predicting none, though for electrons only narrowly without the gaps of over 5 eV, but those between two metals on one substrate didn't: they were 0.44 eV off against 0.38, though 70% of those measured at 0.2 eV or more had the right sign. The works were compared with those of 62 pairs, mostly from liquid drops on ceramics or glass and then raised by 28% (the median by which the solid metals' calculated surface energies exceed their liquids' measured surface tensions), and were 0.76 J/m² too high on average, most of all on nitrides, SiC and diamond, and their differences were worse than predicting none (1.04 against 0.54 J/m²). The dipole is unchecked. Where two metals' barriers were calculated to differ by 0.65 eV or more, the measured difference was typically a third of that, so a ranking of metals is the calculation's, and may not hold in real contacts. The 25 electron barriers that were calculated at 0.6 eV or less, with 1.5 eV or more for holes, were 0.5 eV too low on average. About a fifth of the library was added after this comparison: most of its magnets, ordered alloys and semimetals, every crystal of over 24 atoms, and those with Pr, Nd or a noble gas. Eleven electron barriers with those metals, seven of them Cr's, were then 0.77 eV off, or 0.43 without Cr on BN, which was 2.2 eV too low. Three more were stopped unfinished.", "properties": {"electron barrier": {"bar": "missed, with an error in a change of substrate of 0.63 eV, against a bar of 0.40 and 1.31 for predicting no change", "least_change_taken_as_resolved": "0.65 eV"}, "hole barrier": {"bar": "missed, with an error in a change of substrate of 0.80 eV, against a bar of 0.40 and 1.71 for predicting no change", "least_change_taken_as_resolved": "0.8 eV"}}, "failed": {"a barrier's change between two metals on one substrate": "an error of 0.44 eV, against a bar of 0.40 and 0.38 for predicting no change", "work of separation": "an error in a change of 1.04 J/m², against a bar of 0.45 and 0.54 for predicting no change"}}, "warnings": ["Nothing tests how far the two crystals would react in time, or whether this interface could be grown. Other faces, endings or oxygen contents can give very different values."], "caution": "Some of these results are doubtful; see the notes after them.", "substrate": {"formula": "AgIn5Se8", "space_group": "P-42m", "lattice_lengths_A": [5.809, 5.809, 11.733], "face": "(001)", "cells_in_the_ending": 2, "outer_planes_before_relaxing": "Ag, Se₄ at 1.4 Å, In₄ at 2.9 Å", "on_the_relaxed_bare_face": "each element's outermost atom lies at a depth of 0.0 Å for Ag, 0.1 Å for Se and 1.7 Å for In", "hse06_gap_eV": 1.18, "r2scan_rvv10_gap_without_spin_orbit_coupling_eV": 0.64, "spin_orbit_coupling_included": true, "bare_ionisation_energy_eV": 6.03, "bare_electron_affinity_eV": 4.85}, "film": {"formula": "MgAg", "space_group": "Pm-3m", "lattice_lengths_A": [3.286, 3.286, 3.286], "face": "(100)", "cells_in_the_ending": 1, "outer_planes_before_relaxing": "Mg, Ag at 1.6 Å", "on_the_relaxed_bare_face": "each element's outermost atom lies at a depth of 0.0 Å for Mg and 1.6 Å for Ag", "note": "The lattice lengths are the unstrained crystal's, and the bare levels the strained film's.", "bare_work_function_eV": 3.42}, "fit": "13 cells of MgAg(100) on 4 of AgIn₅Se₈(001), with [02-3] along [010], in 135.0 Å² and 216 atoms; the film is strained by −1.9% and −1.9% in the plane and +3.1% along its normal", "values": {"electron_barrier_eV": 0.37, "hole_barrier_eV": 0.82, "work_of_separation_J_per_m2": 1.38, "shortest_distance_across_A": 2.54, "interface_dipole_eV": -1.8}, "standard_errors": {}, "definitions": {"electron_barrier_eV": "The substrate's conduction edge less the Fermi level.", "hole_barrier_eV": "The Fermi level less the substrate's valence edge.", "work_of_separation_J_per_m2": "The energy to part the interface into two relaxed slabs, with the film still strained.", "shortest_distance_across_A": "The shortest distance between an atom of the substrate and one of the film.", "interface_dipole_eV": "How far joining raises the film's levels against the substrate's, from where a common vacuum level puts them."}, "search": ["the learned potential PET-MAD, with D3's dispersion, relaxed 32 placings of 2 pairs of endings, and has a work of separation of 1.61 J/m² for this one", "AgIn₅Se₈(001) is made neutral by a partly filled outer plane, and ends, before relaxing and in 2 cells of its face, in Ag, Se₄ at 1.4 Å, In₄ at 2.9 Å", "MgAg ends, before relaxing and in one cell of its face, in Mg, Ag at 1.6 Å"], "other_endings": ["in the same DFT with MgAg ending in Ag, Mg at 1.6 Å, which ranks 0.52 J/m² behind: electron barrier −0.19 eV, hole barrier 1.37 eV, dipole −0.49 eV and work of separation 0.88 J/m², with a bare work function of 4.17 eV for MgAg and Ag–Se nearest across (its joined cell's furthest atom, of Ag, moved 0.71 Å; less sure, for charge in r²SCAN's own bands and a negative barrier)"], "bonding": "shortest distance across 2.54 Å (Mg–Se, the film's atom first); contacts within 1.17 times their covalent radii and 0.7 Å of both atoms' shortest: Mg–Se 17.0 per nm² at 2.54–2.88 Å, Mg–Ag 5.9 per nm² at 2.68–2.91 Å, Ag–Se 1.5 per nm² at 2.91–3.01 Å, Ag–Ag 1.5 per nm² at 3.07–3.15 Å", "structure": {"cell_A": [[0.0, 11.618, 0.0], [-11.618, 0.0, 0.0], [0.0, 0.0, 48.0]], "symbols": "Ag Se Se Se Se In In In In Se Se Se Se In In Se Se Se Se In In In In Se Se Se Se Ag Ag Se Se Se Se In In In In Se Se Se Se In In Se Se Se Se In In In In Se Se Se Se Ag Ag Se Se Se Se In In In In Se Se Se Se In In Se Se Se Se In In In In Se Se Se Se Ag Ag Se Se Se Se In In In In Se Se Se Se In In Se Se Se Se In In In In Se Se Se Se Ag Ag Mg Ag Mg Ag Mg Ag Mg Ag Mg Ag Mg Ag Mg Ag Mg Ag Mg Ag Mg Ag Mg Ag Mg Ag Mg Ag Mg Ag Mg Ag Mg Ag Mg Ag Mg Ag Mg Ag Mg Ag Mg Ag Mg Ag Mg Ag Mg Ag Mg Ag Mg Ag Mg Ag Mg Ag Mg Ag Mg Ag Mg Ag Mg Ag Mg Ag Mg Ag Mg Ag Mg Ag Mg Ag Mg Ag Mg Ag Mg Ag Mg Ag Mg Ag Mg Ag Mg Ag Mg Ag Mg Ag Mg Ag Mg Ag Mg Ag Mg Ag Mg Ag Mg", "substrate_atoms": 112, "positions_from_the_learned_potential_A": [[-0.0, 0.0, 6.56], [-1.73, 1.73, 6.75], [-4.37, 4.37, 6.69], [-7.25, 1.46, 6.69], [-9.89, 4.08, 6.75], [-11.62, 2.91, 8.3], [-3.01, 11.6, 8.25], [-5.81, 2.91, 8.2], [-8.6, 0.02, 8.25], [-1.34, 4.53, 9.93], [-4.52, 1.35, 9.95], [-7.1, 4.46, 9.95], [-10.28, 1.29, 9.93], [-2.9, 2.9, 11.26], [-8.71, 2.9, 11.26], [-1.31, 1.31, 12.57], [-4.5, 4.5, 12.57], [-7.11, 1.31, 12.57], [-10.31, 4.5, 12.57], [-2.9, 0.0, 14.25], [0.0, 2.9, 14.25], [-8.71, 0.0, 14.25], [-5.81, 2.9, 14.25], [-1.6, 4.21, 15.76], [-4.21, 1.6, 15.76], [-7.41, 4.21, 15.76], [-10.02, 1.6, 15.76], [0.0, 0.0, 17.13], [-5.81, 0.0, 17.13], [-1.6, 1.6, 18.49], [-4.21, 4.21, 18.49], [-7.41, 1.6, 18.49], [-10.02, 4.21, 18.49], [0.0, 2.9, 20.01], [-2.9, 0.0, 20.01], [-5.81, 2.9, 20.01], [-8.71, 0.0, 20.01], [-1.31, 4.5, 21.69], [-4.5, 1.31, 21.69], [-7.11, 4.5, 21.69], [-10.31, 1.31, 21.69], [-2.9, 2.9, 22.99], [-8.71, 2.9, 22.99], [-1.38, 1.36, 24.53], [-4.6, 4.47, 24.21], [-7.04, 1.33, 24.34], [-10.27, 4.5, 24.36], [-2.29, 10.82, 26.09], [-11.58, 2.96, 25.98], [-8.64, 11.59, 25.94], [-5.76, 2.94, 25.98], [-0.44, 4.68, 27.9], [-3.79, 2.23, 27.56], [-7.09, 4.24, 27.83], [-9.74, 1.77, 27.49], [-3.99, 11.1, 28.22], [-0.0, 5.81, 6.56], [-1.73, 7.54, 6.75], [-4.37, 10.18, 6.69], [-7.25, 7.27, 6.69], [-9.89, 9.89, 6.75], [-11.62, 8.72, 8.3], [-3.01, 5.8, 8.25], [-5.81, 8.72, 8.2], [-8.6, 5.83, 8.25], [-1.34, 10.34, 9.93], [-4.52, 7.16, 9.95], [-7.1, 10.27, 9.95], [-10.28, 7.1, 9.93], [-2.9, 8.71, 11.26], [-8.71, 8.71, 11.26], [-1.31, 7.11, 12.57], [-4.5, 10.31, 12.57], [-7.11, 7.11, 12.57], [-10.31, 10.31, 12.57], [-2.9, 5.81, 14.25], [0.0, 8.71, 14.25], [-8.71, 5.81, 14.25], [-5.81, 8.71, 14.25], [-1.6, 10.02, 15.76], [-4.21, 7.41, 15.76], [-7.41, 10.02, 15.76], [-10.02, 7.41, 15.76], [0.0, 5.81, 17.13], [-5.81, 5.81, 17.13], [-1.6, 7.41, 18.49], [-4.21, 10.02, 18.49], [-7.41, 7.41, 18.49], [-10.02, 10.02, 18.49], [0.0, 8.71, 20.01], [-2.9, 5.81, 20.01], [-5.81, 8.71, 20.01], [-8.71, 5.81, 20.01], [-1.31, 10.31, 21.69], [-4.5, 7.11, 21.69], [-7.11, 10.31, 21.69], [-10.31, 7.11, 21.69], [-2.9, 8.71, 22.99], [-8.71, 8.71, 22.99], [-1.53, 6.95, 24.29], [-4.44, 10.13, 24.55], [-7.38, 7.17, 24.6], [-10.23, 10.44, 24.26], [-3.15, 5.79, 26.11], [-0.22, 8.79, 25.87], [-9.75, 6.82, 25.8], [-5.55, 8.31, 26.28], [-10.89, 10.09, 28.47], [-2.0, 8.0, 28.46], [-6.98, 10.37, 27.55], [-9.1, 7.06, 28.46], [-4.89, 6.34, 28.1], [-1.17, 0.96, 41.44], [-3.41, 1.41, 39.82], [-1.17, 0.96, 38.11], [-3.41, 1.41, 36.45], [-1.18, 0.96, 34.75], [-3.43, 1.4, 33.08], [-1.14, 0.89, 31.4], [-3.4, 1.43, 29.97], [-0.28, 5.43, 41.44], [-2.52, 5.88, 39.82], [-0.28, 5.43, 38.11], [-2.52, 5.88, 36.45], [-0.28, 5.43, 34.75], [-2.54, 5.9, 33.09], [-0.28, 5.48, 31.5], [-2.45, 5.7, 29.49], [-10.11, 2.75, 41.44], [-0.73, 3.19, 39.82], [-10.11, 2.75, 38.11], [-0.73, 3.2, 36.45], [-10.11, 2.75, 34.75], [-0.74, 3.19, 33.1], [-10.07, 2.78, 31.42], [-0.78, 3.12, 29.91], [-11.01, 9.9, 41.44], [-1.62, 10.34, 39.82], [-11.01, 9.9, 38.11], [-1.62, 10.35, 36.45], [-11.01, 9.9, 34.75], [-1.64, 10.33, 33.07], [-10.97, 9.94, 31.47], [-1.64, 10.4, 29.54], [-9.22, 7.22, 41.44], [-11.45, 7.66, 39.82], [-9.22, 7.22, 38.11], [-11.45, 7.66, 36.45], [-9.22, 7.22, 34.75], [-11.45, 7.69, 33.09], [-9.2, 7.23, 31.51], [-11.36, 7.73, 29.69], [-7.43, 4.54, 41.44], [-9.66, 4.98, 39.82], [-7.43, 4.54, 38.11], [-9.67, 4.98, 36.45], [-7.43, 4.54, 34.75], [-9.67, 4.98, 33.12], [-7.49, 4.47, 31.48], [-9.81, 4.86, 29.6], [-5.64, 1.85, 41.44], [-7.88, 2.3, 39.82], [-5.64, 1.86, 38.11], [-7.88, 2.3, 36.45], [-5.64, 1.86, 34.75], [-7.89, 2.29, 33.16], [-5.75, 1.93, 31.44], [-7.91, 2.36, 29.59], [-8.32, 0.07, 41.44], [-10.56, 0.51, 39.82], [-8.32, 0.07, 38.11], [-10.56, 0.51, 36.45], [-8.33, 0.07, 34.75], [-10.56, 0.53, 33.11], [-8.34, 0.13, 31.41], [-10.54, 0.64, 29.72], [-6.54, 9.0, 41.44], [-8.77, 9.45, 39.82], [-6.54, 9.01, 38.11], [-8.77, 9.45, 36.45], [-6.54, 9.0, 34.75], [-8.75, 9.48, 33.08], [-6.56, 8.98, 31.42], [-8.61, 9.5, 29.56], [-4.75, 6.32, 41.44], [-6.98, 6.77, 39.82], [-4.75, 6.32, 38.11], [-6.99, 6.77, 36.45], [-4.75, 6.32, 34.75], [-6.93, 6.74, 33.07], [-4.68, 6.22, 31.15], [-6.97, 6.65, 29.79], [-2.96, 3.64, 41.44], [-5.2, 4.09, 39.82], [-2.96, 3.64, 38.11], [-5.2, 4.09, 36.45], [-2.96, 3.64, 34.75], [-5.21, 4.12, 33.09], [-2.99, 3.71, 31.45], [-5.08, 3.86, 29.46], [-3.86, 10.79, 41.44], [-6.09, 11.24, 39.82], [-3.86, 10.79, 38.11], [-6.09, 11.24, 36.45], [-3.86, 10.79, 34.75], [-6.07, 11.23, 33.09], [-3.84, 10.72, 31.32], [-6.15, 11.32, 29.89], [-2.07, 8.11, 41.44], [-4.3, 8.56, 39.82], [-2.07, 8.11, 38.11], [-4.3, 8.56, 36.45], [-2.07, 8.11, 34.75], [-4.3, 8.51, 33.03], [-2.06, 8.09, 31.41], [-4.36, 8.61, 29.58]], "relaxed_positions_A": [[-0.0, 0.0, 6.56], [-1.73, 1.73, 6.75], [-4.37, 4.37, 6.69], [-7.25, 1.46, 6.69], [-9.89, 4.08, 6.75], [-11.62, 2.91, 8.3], [-3.01, 11.6, 8.25], [-5.81, 2.91, 8.2], [-8.6, 0.02, 8.25], [-1.34, 4.53, 9.93], [-4.52, 1.35, 9.95], [-7.1, 4.46, 9.95], [-10.28, 1.29, 9.93], [-2.9, 2.9, 11.26], [-8.71, 2.9, 11.26], [-1.31, 1.31, 12.57], [-4.5, 4.5, 12.57], [-7.11, 1.31, 12.57], [-10.31, 4.5, 12.57], [-2.9, 0.0, 14.25], [0.0, 2.9, 14.25], [-8.71, 0.0, 14.25], [-5.81, 2.9, 14.25], [-1.6, 4.21, 15.76], [-4.21, 1.6, 15.76], [-7.41, 4.21, 15.76], [-10.02, 1.6, 15.76], [0.0, 0.0, 17.13], [-5.81, 0.0, 17.13], [-1.6, 1.6, 18.49], [-4.21, 4.21, 18.49], [-7.41, 1.6, 18.49], [-10.02, 4.21, 18.49], [0.0, 2.9, 20.01], [-2.9, 0.0, 20.01], [-5.81, 2.9, 20.01], [-8.71, 0.0, 20.01], [-1.31, 4.5, 21.69], [-4.5, 1.31, 21.69], [-7.11, 4.5, 21.69], [-10.31, 1.31, 21.69], [-2.9, 2.9, 22.99], [-8.71, 2.9, 22.99], [-1.4, 1.34, 24.52], [-4.59, 4.47, 24.21], [-7.03, 1.33, 24.32], [-10.25, 4.5, 24.36], [-2.31, 10.82, 26.19], [-11.59, 2.95, 25.93], [-8.64, 11.58, 25.89], [-5.76, 2.93, 25.96], [-0.46, 4.67, 27.85], [-3.78, 2.31, 27.55], [-7.14, 4.23, 27.75], [-9.78, 1.72, 27.43], [-4.07, 11.18, 28.2], [-0.0, 5.81, 6.56], [-1.73, 7.54, 6.75], [-4.37, 10.18, 6.69], [-7.25, 7.27, 6.69], [-9.89, 9.89, 6.75], [-11.62, 8.72, 8.3], [-3.01, 5.8, 8.25], [-5.81, 8.72, 8.2], [-8.6, 5.83, 8.25], [-1.34, 10.34, 9.93], [-4.52, 7.16, 9.95], [-7.1, 10.27, 9.95], [-10.28, 7.1, 9.93], [-2.9, 8.71, 11.26], [-8.71, 8.71, 11.26], [-1.31, 7.11, 12.57], [-4.5, 10.31, 12.57], [-7.11, 7.11, 12.57], [-10.31, 10.31, 12.57], [-2.9, 5.81, 14.25], [0.0, 8.71, 14.25], [-8.71, 5.81, 14.25], [-5.81, 8.71, 14.25], [-1.6, 10.02, 15.76], [-4.21, 7.41, 15.76], [-7.41, 10.02, 15.76], [-10.02, 7.41, 15.76], [0.0, 5.81, 17.13], [-5.81, 5.81, 17.13], [-1.6, 7.41, 18.49], [-4.21, 10.02, 18.49], [-7.41, 7.41, 18.49], [-10.02, 10.02, 18.49], [0.0, 8.71, 20.01], [-2.9, 5.81, 20.01], [-5.81, 8.71, 20.01], [-8.71, 5.81, 20.01], [-1.31, 10.31, 21.69], [-4.5, 7.11, 21.69], [-7.11, 10.31, 21.69], [-10.31, 7.11, 21.69], [-2.9, 8.71, 22.99], [-8.71, 8.71, 22.99], [-1.55, 6.9, 24.26], [-4.41, 10.12, 24.56], [-7.4, 7.16, 24.59], [-10.22, 10.45, 24.21], [-3.16, 5.81, 26.11], [-0.28, 8.82, 25.8], [-9.78, 6.85, 25.79], [-5.58, 8.32, 26.26], [-10.88, 10.07, 28.48], [-2.03, 8.01, 28.51], [-6.95, 10.41, 27.51], [-9.1, 7.06, 28.46], [-4.9, 6.38, 28.09], [-1.2, 0.99, 41.53], [-3.43, 1.44, 39.91], [-1.2, 0.99, 38.2], [-3.43, 1.44, 36.53], [-1.2, 0.99, 34.84], [-3.45, 1.43, 33.11], [-1.16, 0.9, 31.4], [-3.43, 1.48, 29.96], [-0.3, 5.46, 41.53], [-2.54, 5.9, 39.91], [-0.3, 5.46, 38.2], [-2.54, 5.91, 36.53], [-0.3, 5.46, 34.84], [-2.57, 5.93, 33.14], [-0.32, 5.5, 31.51], [-2.47, 5.66, 29.42], [-10.13, 2.78, 41.53], [-0.75, 3.22, 39.91], [-10.13, 2.78, 38.2], [-0.75, 3.22, 36.53], [-10.14, 2.78, 34.84], [-0.75, 3.21, 33.13], [-10.07, 2.81, 31.44], [-0.79, 3.14, 29.9], [-11.03, 9.93, 41.53], [-1.64, 10.37, 39.91], [-11.03, 9.93, 38.2], [-1.64, 10.37, 36.53], [-11.03, 9.93, 34.84], [-1.67, 10.36, 33.1], [-11.0, 9.95, 31.49], [-1.68, 10.48, 29.44], [-9.24, 7.25, 41.53], [-11.47, 7.69, 39.91], [-9.24, 7.25, 38.2], [-11.48, 7.69, 36.53], [-9.24, 7.25, 34.84], [-11.48, 7.72, 33.13], [-9.21, 7.26, 31.58], [-11.36, 7.73, 29.69], [-7.45, 4.56, 41.53], [-9.69, 5.01, 39.91], [-7.45, 4.57, 38.2], [-9.69, 5.01, 36.53], [-7.45, 4.57, 34.84], [-9.7, 5.01, 33.16], [-7.51, 4.48, 31.5], [-9.86, 4.87, 29.58], [-5.66, 1.88, 41.53], [-7.9, 2.33, 39.91], [-5.67, 1.88, 38.2], [-7.9, 2.33, 36.53], [-5.67, 1.88, 34.84], [-7.91, 2.31, 33.21], [-5.76, 1.99, 31.46], [-7.93, 2.39, 29.54], [-8.35, 0.1, 41.53], [-10.58, 0.54, 39.91], [-8.35, 0.1, 38.2], [-10.58, 0.54, 36.53], [-8.35, 0.1, 34.84], [-10.58, 0.57, 33.15], [-8.38, 0.18, 31.43], [-10.55, 0.66, 29.7], [-6.56, 9.03, 41.53], [-8.79, 9.48, 39.91], [-6.56, 9.03, 38.2], [-8.79, 9.48, 36.53], [-6.56, 9.03, 34.84], [-8.77, 9.51, 33.13], [-6.59, 9.01, 31.45], [-8.58, 9.52, 29.52], [-4.77, 6.35, 41.53], [-7.01, 6.8, 39.91], [-4.77, 6.35, 38.2], [-7.01, 6.8, 36.53], [-4.77, 6.35, 34.84], [-6.95, 6.76, 33.11], [-4.66, 6.23, 31.15], [-6.98, 6.65, 29.82], [-2.98, 3.67, 41.53], [-5.22, 4.12, 39.91], [-2.98, 3.67, 38.2], [-5.22, 4.12, 36.53], [-2.99, 3.67, 34.84], [-5.23, 4.15, 33.13], [-3.01, 3.75, 31.47], [-5.11, 3.89, 29.4], [-3.88, 10.82, 41.53], [-6.11, 11.27, 39.91], [-3.88, 10.82, 38.2], [-6.11, 11.27, 36.53], [-3.88, 10.82, 34.84], [-6.09, 11.27, 33.12], [-3.87, 10.74, 31.31], [-6.19, 11.36, 29.9], [-2.09, 8.14, 41.53], [-4.32, 8.59, 39.91], [-2.09, 8.14, 38.2], [-4.33, 8.59, 36.53], [-2.09, 8.14, 34.84], [-4.33, 8.54, 33.07], [-2.1, 8.12, 31.42], [-4.41, 8.64, 29.57]], "largest_force_eV_per_A": 0.024}, "notes_on_the_results": {"known_limit": "Against measurements of liquid metals on crystals with a gap, this method's works of separation did worse than predicting no change. They are those of ideal, clean faces, and can be many times the measured ones, above all on diamond, SiC and nitrides. ", "warnings": ["AgIn₅Se₈'s bare levels, and so the dipole, are those of its partly filled plane, and may be far from a real surface's. So may the line-up, where the crystals hardly bond.", "The joined cell has rearranged, moving an atom of Se in AgIn₅Se₈ by 2.5 Å, and another search could end elsewhere.", "The crystals have begun to react or mix, and the values include that. These atoms have lost at least half of their shortest bonds to their own crystal, and are bonded to the other: 4 Se of AgIn₅Se₈ (from In to Mg)."]}, "run_times": ["structure search with the learned potential PET-MAD and D3 (216 atoms): 435 s on 16 vCPUs (AMD EPYC).", "r²SCAN+rVV10 potentials and edges of a bulk crystal in our DFT code (14 atoms): 7 s on 16 vCPUs (AMD EPYC).", "HSE06 band edges of a bulk crystal in our DFT code (14 atoms): 17 s on 16 vCPUs (AMD EPYC).", "r²SCAN+rVV10 relaxation of a slab in our DFT code, 5 runs (104 to 216 atoms): 75 to 1,297 s each on 16 vCPUs (AMD EPYC).", "r²SCAN+rVV10 single point of a slab in our DFT code, 2 runs (216 atoms): 713 to 725 s each on 60 vCPUs (Intel Xeon).", "r²SCAN+rVV10 single point of a slab in our DFT code, 3 runs (104 to 112 atoms): 93 to 275 s each on 16 vCPUs (AMD EPYC)."]}